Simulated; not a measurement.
{"property": "structure and energy of a dislocation's core", "host": "GaN", "host_structure": "wurtzite", "dislocation": "Frank–Shockley partial", "burgers_vector": "1/6⟨2-203⟩, 3.18 Å long", "line": "⟨11-20⟩", "fault_plane": "(0001)", "form": "5/7 ring, with every atom fourfold (rings as seen along the line)", "series": "The Frank–Shockley partial by host and by form, and the dislocations of GaN.", "cell": "A periodic cell of 360 atoms, 6.4 Å long along the line, has two straight dislocations of opposite sign, joined by a ribbon of I1 stacking fault. Each lies 16 Å from the nearest other, and the cell was strained to cancel its mean stress, except along the line. The two cores are chemically unlike, and can carry opposite charges, which shifts each one's electrostatic potential.", "method": "Plane-wave PAW DFT, at 0 K, with no vibrations or spin–orbit coupling. Every run has a cutoff of 330 eV (the middle of its fade, and below the program's default for many elements) and Gaussian smearing of 0.01 eV. r²SCAN relaxed the structures, at its own lattice. The values in HSE06 and a dielectric-dependent r²SCAN hybrid (18.4% exact exchange, which is 1/ε∞ in r²SCAN) are single points on those. Each supercell's energy follows the DFT code's search for lower electronic states, magnetic ones included. Forces are under 0.005 eV/Å on a 1×1×2 k-mesh that is shifted by a quarter step. The final energies and bands are on Γ-centred meshes, of 1×1×6 in r²SCAN, and 1×1×4 in HSE06 and the dielectric-dependent r²SCAN hybrid.", "search": "Classical potentials, fitted to other crystals of this sort or to this one, relaxed 4064 starts from elasticity, some after heating. DFT relaxed 4 of their low or well-known forms. The learned potential PET-MAD then relaxed 320 random leaps from the lowest, and DFT relaxed 2 of its other forms. Only neutral, stoichiometric cells of this period were tried.", "definition": "Energies are for each Å of one dislocation, as the mean of the two. The excess is over the same atoms in the perfect crystal, and depends on this cell. The core's energy is that less the array's anisotropic elastic energy and the fault's, such that a lone dipole of width d along x has 2 E_core + 2 K ln(d/b) + γd. So it depends on the choice of b as the core's radius. The excess volume is the cell's over the crystal's for the same atoms, at the crystal's length along the line.", "known_errors": "This kind of calculation missed its check against measurements. Only 4 of 11 HSE06 level depths were within a factor of 1.5 (median error 61%), and those of partials in CdTe, ZnSe and GaN, which charge each other in these cells, were 680–850% too deep. r²SCAN matched 9 of 11 imaged forms, no better than guessing, missing AlN's edge and GaN's mixed core. Two spacings in CdTe were 1% and 11% too wide. Energies and bond lengths are unchecked. For the lowest forms of 12 partials and Lomer dislocations, a cell with 1.8 times the atoms changed the core's energy by 0.005 eV/Å (2%) on average, and the array's HSE06 gap by 0.05 eV (5%). Split and metallic cores can change several times as much. In 19 random cases, twice as many leaps from another seed found a lower form twice, by up to 0.015 eV/Å (4%), and once missed the first search's, by 0.07 eV/Å (12%). In 58 tests of r²SCAN, PBEsol and RPBE on small cells, these settings gave forces within 0.5% of those at 600 eV with the default cores.", "excess_energy_eV_per_ang": {"r²SCAN": 2.08, "HSE06": 2.105, "dielectric-dependent r²SCAN hybrid": 2.182}, "agreement": "They span 0.102 eV/Å, or 5% of their mean size.", "in_r²SCAN": {"core_energy_eV_per_ang": 1.342, "elastic_energy_eV_per_ang": 0.725, "prefactor_K_eV_per_ang": 0.798, "fault_energy_mJ_per_m2": 25, "excess_volume_ang3_per_ang": 1.4, "crystal": {"lattice_ang": {"a": 3.184, "c": 5.184}, "stiffness_GPa": {"C11": 364, "C12": 133, "C13": 95, "C33": 401, "C44": 98}}}, "Kohn_Sham_levels": {"about": "In eV above the perfect crystal's valence edge, as the potential at the atoms farthest from the cores places it, and at the mesh's k-points. They include the shifts from the array's strain and its fault. Where has_gap is false, bands overlap or are partly filled. bands has up to four filled and four empty ones that reach into the gap (in a magnetic cell each is one spin's), each as its lowest and highest level, its filling, and at its end nearest mid-gap its shares within 2.3 bonds of the N core and the Ga core (where an even spread gives 0.10).", "r²SCAN": {"crystal's_gap": 2.37, "highest_filled_level": 1.65, "lowest_empty_level": 2.06, "has_gap": true}, "HSE06": {"crystal's_gap": 3.21, "highest_filled_level": 1.89, "lowest_empty_level": 2.81, "has_gap": true, "bands": [[0.22, 0.5, 1.0, 0.0, 0.73], [0.22, 0.58, 1.0, 0.01, 0.41], [1.45, 1.82, 1.0, 0.0, 0.88], [1.82, 1.89, 1.0, 0.0, 0.83], [2.81, 4.46, 0.0, 0.24, 0.06]]}, "dielectric-dependent r²SCAN hybrid": {"crystal's_gap": 3.7, "highest_filled_level": 1.91, "lowest_empty_level": 3.29, "has_gap": true}}, "structure_in_r²SCAN": {"about": "z is along the line, and y normal to (0001). The atoms nearest to a core are given as element, x, y and z in Å from its middle, and Löwdin charge in e (less the cell's mean). Atoms count as bonded within 1.2 times the crystal's bond, and like ones that share no unlike neighbour within 1.22 times their covalent radii's sum and 1.4 bonds (1.5 if both lack a neighbour). A core is named after the element of most of its oddly bonded atoms.", "cell_ang": [[17.59, -19.55, 0.0], [15.45, 19.55, 0.0], [0.0, 0.0, 6.37]], "N core": {"period_ang": 3.18, "in_6.37_ang_of_line": {"rings_of_3_4_5_or_7_atoms": {"5": 4, "7": 4}, "atoms_without_their_four_usual_neighbours": {"N bonded to 3 Ga and 1 N": 4}}, "shortest_and_longest_bonds_ang": {"Ga–N": [1.86, 2.09], "N–N": [1.53, 1.53]}, "least_and_greatest_bond_angle_deg": [96, 132], "least_and_greatest_Voronoi_volume_percent_over_the_crystal's": [-11.1, 12.8], "electron's_potential_energy_around_it_over_the_far_atoms'_eV": -0.46, "atoms": ["N 0.73 0.22 6.37 -0.54", "N 0.73 0.22 3.18 -0.54", "N -0.14 -1.04 6.37 -0.55", "N -0.14 -1.04 3.18 -0.55", "Ga -1.27 -0.84 1.59 0.85", "Ga -1.27 -0.84 4.78 0.85", "Ga -0.78 1.52 3.18 0.85", "Ga -0.78 1.52 6.37 0.85", "Ga 1.80 0.64 1.59 0.82", "Ga 1.80 0.64 4.78 0.82", "N -1.62 1.01 4.78 -0.88", "N -1.62 1.01 1.59 -0.88", "Ga 0.33 -2.96 6.37 0.82", "Ga 0.33 -2.96 3.18 0.82", "N 1.90 2.64 4.78 -0.82", "N 1.90 2.64 1.59 -0.82", "N -3.01 -1.54 4.78 -0.85", "N -3.01 -1.54 1.59 -0.85", "N -0.75 3.38 3.18 -0.86", "N -0.75 3.38 6.37 -0.86", "N 3.47 -0.32 4.78 -0.80", "N 3.47 -0.32 1.59 -0.80", "N -0.64 -3.63 1.59 -0.83", "N -0.64 -3.63 4.78 -0.83"]}, "Ga core": {"period_ang": 3.18, "in_6.37_ang_of_line": {"rings_of_3_4_5_or_7_atoms": {"5": 4, "7": 4}, "atoms_without_their_four_usual_neighbours": {"Ga bonded to 1 Ga and 3 N": 4}}, "shortest_and_longest_bonds_ang": {"Ga–N": [1.85, 2.2], "Ga–Ga": [2.28, 2.28]}, "least_and_greatest_bond_angle_deg": [85, 132], "least_and_greatest_Voronoi_volume_percent_over_the_crystal's": [-7.6, 21.1], "electron's_potential_energy_around_it_over_the_far_atoms'_eV": 0.4, "atoms": ["Ga -0.35 1.38 3.18 0.82", "Ga -0.35 1.38 6.37 0.82", "N -1.33 0.56 1.59 -0.78", "N -1.33 0.56 4.78 -0.78", "Ga 2.07 -0.42 6.37 0.53", "Ga 2.07 -0.42 3.18 0.53", "N 1.63 1.44 3.18 -0.83", "N 1.63 1.44 6.37 -0.83", "Ga -1.69 -1.61 4.78 0.83", "Ga -1.69 -1.61 1.59 0.83", "Ga 0.77 -2.30 6.37 0.52", "Ga 0.77 -2.30 3.18 0.52", "N -0.18 -2.82 1.59 -0.83", "N -0.18 -2.82 4.78 -0.83", "N 3.12 -0.83 4.78 -0.85", "N 3.12 -0.83 1.59 -0.85", "Ga 2.54 2.08 1.59 0.86", "Ga 2.54 2.08 4.78 0.86", "Ga -3.22 1.18 4.78 0.80", "Ga -3.22 1.18 1.59 0.80", "N -2.71 -2.21 3.18 -0.81", "N -2.71 -2.21 6.37 -0.81", "N -0.41 3.49 3.18 -0.81", "N -0.41 3.49 6.37 -0.81"]}}, "run_times": ["r²SCAN relaxations of a clean dipole's atoms and cell, in the DFT code, 6 runs (356 to 360 atoms): 924 to 3,720 s each on 16 vCPUs (AMD EPYC).", "r²SCAN single point of a clean dipole, with a search for lower electronic states, in the DFT code (360 atoms): 22 s on one H200.", "HSE06 single point of a clean dipole, with a search for lower electronic states, in the DFT code (360 atoms): 43 s on one H200.", "dielectric-dependent r²SCAN hybrid single point of a clean dipole, with a search for lower electronic states, in the DFT code (360 atoms): 72 s on one H200.", "r²SCAN relaxations of the stacking fault alone, in the DFT code (14 atoms): 44 s on 8 vCPUs (AMD EPYC).", "a search for other forms of the cores, with the learned potential PET-MAD, 2 runs (356 to 360 atoms): 404 to 769 s each on 16 vCPUs (AMD EPYC, Intel Xeon).", "r²SCAN single point of the perfect supercell, with a search for lower electronic states, in the DFT code (384 atoms): 19 s on one H200.", "HSE06 single point of the perfect supercell, with a search for lower electronic states, in the DFT code (384 atoms): 48 s on one H100.", "dielectric-dependent r²SCAN hybrid single point of the perfect supercell, with a search for lower electronic states, in the DFT code (384 atoms): 57 s on one H200."]}